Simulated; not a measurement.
{"series": "added HX (1.5 per nm², or 2/7 for each (1×1) cell of the unreconstructed face), on hydroxylated α-Al₂O₃(0001), with 15.3 bridging OH per nm²", "what_changes": "the halogen X", "about": "These values are gathered from the members' own records, and the series may have further members that aren't given here. A pair of members is compared in the methods that have both. The methods disagree on it if two put it in opposite orders, each by more than any stated margin, and it's otherwise too close to tell if one is within that margin. Signs are counted likewise. A percentage is null where the mean size is within the margin. Agreement between methods doesn't show that they're right.", "quantities": [{"quantity": "the mean energy of HX(g) → HX(surface, split or whole), in eV", "methods_and_checks": ["r²SCAN+rVV10, on the lowest structures that a search on learned potentials and DFT's relaxations found. A mean or a change counts from the starting surface. RPBE, rev-vdW-DF2 and HSE06 are single points on the r²SCAN+rVV10 structures and lattice, and of those only rev-vdW-DF2 has dispersion. The cell keeps the untreated lattice, so a modified layer can be strained. Energies have no zero-point, thermal or spin–orbit terms, and none is a barrier. These values haven't been checked against measurements."], "members": [{"member": "F", "note": "Back bonds broken in the cell: 4 (4 of them to the starting surface's bridging OH, NHₓ or F). Added atoms that lie beneath a neighbour, other than H on N, O or a halogen: 0. Still whole: 0 of the 2 HF. Formed, and still on the surface: 2 H₂O.", "r²SCAN+rVV10": -1.37, "RPBE": -1.06, "rev-vdW-DF2": -1.29, "HSE06": -1.2}, {"member": "Cl", "note": "The added atoms lie on the surface, and break none of its back bonds. Still whole: 0 of the 2 HCl. Formed, and still on the surface: 2 H₂O (2 bonded to an atom of the surface).", "r²SCAN+rVV10": -0.94, "RPBE": -0.43, "rev-vdW-DF2": -0.88, "HSE06": -0.7}], "agreement": {"margin": 0.03, "all methods": {"on_each_member's_sign": {"agree": 2, "disagree": 0}, "on_each_pair's_order": {"agree": 1, "disagree": 0}}, "RPBE against r²SCAN+rVV10": {"on_each_member's_sign": {"agree": 2, "disagree": 0}, "on_each_pair's_order": {"agree": 1, "disagree": 0}, "mean_difference": 0.41, "mean_absolute_difference_as_percent_of_the_mean_size": 35.5, "mean_absolute_difference_in_changes_between_members_as_percent_of_their_mean_size": 46.5}, "rev-vdW-DF2 against r²SCAN+rVV10": {"on_each_member's_sign": {"agree": 2, "disagree": 0}, "on_each_pair's_order": {"agree": 1, "disagree": 0}, "mean_difference": 0.07, "mean_absolute_difference_as_percent_of_the_mean_size": 6.1, "mean_absolute_difference_in_changes_between_members_as_percent_of_their_mean_size": 4.7}, "HSE06 against r²SCAN+rVV10": {"on_each_member's_sign": {"agree": 2, "disagree": 0}, "on_each_pair's_order": {"agree": 1, "disagree": 0}, "mean_difference": 0.205, "mean_absolute_difference_as_percent_of_the_mean_size": 17.7, "mean_absolute_difference_in_changes_between_members_as_percent_of_their_mean_size": 16.3}}}, {"quantity": "the rise of the vacuum level over the slab's inside, in eV", "methods_and_checks": [{"for": ["F"], "about": "r²SCAN+rVV10, on the lowest structures that a search on learned potentials and DFT's relaxations found. A mean or a change counts from the starting surface. RPBE, rev-vdW-DF2 and HSE06 are single points on the r²SCAN+rVV10 structures and lattice, and of those only rev-vdW-DF2 has dispersion. The cell keeps the untreated lattice, so a modified layer can be strained. Energies have no zero-point, thermal or spin–orbit terms, and none is a barrier. These values haven't been checked against measurements. A rebuilt layer's shift of levels depends on the structure that its search ended in, which all the methods share. In 76 such layers a second search moved it by a mean 22% (0.24 eV) in r²SCAN+rVV10, and by up to 2 eV, with a change of sign. It moved 78 plain overlayers' shifts by a mean 4%, and seven of those by 0.05 to 0.5 eV."}, {"for": ["Cl"], "about": "r²SCAN+rVV10, on the lowest structures that a search on learned potentials and DFT's relaxations found. A mean or a change counts from the starting surface. RPBE, rev-vdW-DF2 and HSE06 are single points on the r²SCAN+rVV10 structures and lattice, and of those only rev-vdW-DF2 has dispersion. The cell keeps the untreated lattice, so a modified layer can be strained. Energies have no zero-point, thermal or spin–orbit terms, and none is a barrier. These values haven't been checked against measurements."}], "members": [{"member": "F", "r²SCAN+rVV10": 0.35, "RPBE": 0.34, "rev-vdW-DF2": 0.32, "HSE06": 0.38}, {"member": "Cl", "r²SCAN+rVV10": 1.93, "RPBE": 1.91, "rev-vdW-DF2": 1.86, "HSE06": 1.98}], "agreement": {"margin": 0.03, "all methods": {"on_each_member's_sign": {"agree": 2, "disagree": 0}, "on_each_pair's_order": {"agree": 1, "disagree": 0}}, "RPBE against r²SCAN+rVV10": {"on_each_member's_sign": {"agree": 2, "disagree": 0}, "on_each_pair's_order": {"agree": 1, "disagree": 0}, "mean_difference": -0.015, "mean_absolute_difference_as_percent_of_the_mean_size": 1.3, "mean_absolute_difference_in_changes_between_members_as_percent_of_their_mean_size": 0.6}, "rev-vdW-DF2 against r²SCAN+rVV10": {"on_each_member's_sign": {"agree": 2, "disagree": 0}, "on_each_pair's_order": {"agree": 1, "disagree": 0}, "mean_difference": -0.05, "mean_absolute_difference_as_percent_of_the_mean_size": 4.4, "mean_absolute_difference_in_changes_between_members_as_percent_of_their_mean_size": 2.5}, "HSE06 against r²SCAN+rVV10": {"on_each_member's_sign": {"agree": 2, "disagree": 0}, "on_each_pair's_order": {"agree": 1, "disagree": 0}, "mean_difference": 0.04, "mean_absolute_difference_as_percent_of_the_mean_size": 3.5, "mean_absolute_difference_in_changes_between_members_as_percent_of_their_mean_size": 1.3}}}, {"quantity": "the energy to take off H₂O(g), in eV", "methods_and_checks": ["r²SCAN+rVV10. Each value is one local removal from the lowest structure that a search found, with ligands from within 5 Å. What stays behind was only relaxed, so a value is an upper bound, and can jump by several eV between members with the atom that was within reach and how well its hole heals. All the methods share those structures, so their agreement doesn't make such a jump a trend in etching. None has been checked against a measurement. RPBE, rev-vdW-DF2 and HSE06 are single points on the r²SCAN+rVV10 structures and lattice, and of those only rev-vdW-DF2 has dispersion. The cell keeps the untreated lattice, so a modified layer can be strained. Energies have no zero-point, thermal or spin–orbit terms, and none is a barrier."], "members": [{"member": "F", "note": "Bonds cut: none. It had 2 of its 2 ligands already.", "r²SCAN+rVV10": 0.67, "RPBE": 0.29, "rev-vdW-DF2": 0.64, "HSE06": 0.48}, {"member": "Cl", "note": "Bonds cut: 2 Al–O. It had 2 of its 2 ligands already.", "r²SCAN+rVV10": 1.34, "RPBE": 0.83, "rev-vdW-DF2": 1.25, "HSE06": 1.06}], "agreement": {"margin": 0.03, "all methods": {"on_each_member's_sign": {"agree": 2, "disagree": 0}, "on_each_pair's_order": {"agree": 1, "disagree": 0}}, "RPBE against r²SCAN+rVV10": {"on_each_member's_sign": {"agree": 2, "disagree": 0}, "on_each_pair's_order": {"agree": 1, "disagree": 0}, "mean_difference": -0.445, "mean_absolute_difference_as_percent_of_the_mean_size": 44.3, "mean_absolute_difference_in_changes_between_members_as_percent_of_their_mean_size": 19.4}, "rev-vdW-DF2 against r²SCAN+rVV10": {"on_each_member's_sign": {"agree": 2, "disagree": 0}, "on_each_pair's_order": {"agree": 1, "disagree": 0}, "mean_difference": -0.06, "mean_absolute_difference_as_percent_of_the_mean_size": 6.0, "mean_absolute_difference_in_changes_between_members_as_percent_of_their_mean_size": 9.0}, "HSE06 against r²SCAN+rVV10": {"on_each_member's_sign": {"agree": 2, "disagree": 0}, "on_each_pair's_order": {"agree": 1, "disagree": 0}, "mean_difference": -0.235, "mean_absolute_difference_as_percent_of_the_mean_size": 23.4, "mean_absolute_difference_in_changes_between_members_as_percent_of_their_mean_size": 13.4}}}]}